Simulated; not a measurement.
{"formula": "Ti8PtAu3", "space_group": "P4/mmm", "property": "orbital make-up of the electronic states", "method": {"name": "r²SCAN, with Löwdin's projections of the states", "program": "our DFT code", "known_error": "In our tests on 61 crystals, our DFT code and VASP agreed within 0.05 eV on a centre and 1 point on a share nine times in ten, but another choice of orbitals often changes a share by 10 to 60% of itself, and typically moves a centre by 0.1 eV, or by 0.3 for an early metal's d and 0.7 for a metal's p."}, "notes": ["Our DFT code projects the states on free atoms' orbitals, made orthogonal by Löwdin's method, and our own script averages over energy, so counts and shares are approximate.", "A shell's centre is the mean energy of the middle 80% of its filled states, over all its element's atoms, and its marks are the means around their 10% and 90% points. Its count includes its share of the bonds, so a formally empty shell has one too.", "Energies are from the Fermi level, and states are counted down to −12 eV, or −17 for Ti 3d. A shell may have gaps between its marks, so its centre is a mean and needn't be a level. Weight in a distant band can pull a mark far out, and the centre too.", "Densities of states are of both spins, and are converged to about 5%, except beside narrow peaks and in dips. Those at the Fermi level are averaged over about 0.1 eV, so beside a steep edge they take in its tail.", "The rest of the states lies in shells that aren't named, such as most elements' outer s, or in no orbital, as between the atoms. Most metals' empty p shells aren't projected on, so their neighbours' counts and shares take in part of that weight.", "These states are calculated without spin–orbit coupling, which would split Au 5d and Pt 5d."], "structure": {"cell": {"a": 3.065, "c": 21.388}, "sites": [["Ti", "2g", 0, 0, 0.159], ["Ti", "2g", 0, 0, 0.3302], ["Ti", "2h", 0.5, 0.5, 0.0767], ["Ti", "2h", 0.5, 0.5, 0.4143], ["Pt", "1a", 0, 0, 0], ["Au", "1b", 0, 0, 0.5], ["Au", "2h", 0.5, 0.5, 0.2443]], "relaxed_in": "r²SCAN", "starting_structure": "a guess, made by putting other elements into a structure that a learned potential had relaxed, and scaling its cell"}, "values": {"filled_shells": {"Ti 3d": {"electrons_per_atom": 2.9, "centre_eV": -1.55, "lower_mark_eV": -4.7, "upper_mark_eV": -0.5}, "Pt 5d": {"electrons_per_atom": 8.9, "centre_eV": -4.42, "lower_mark_eV": -5.6, "upper_mark_eV": -2.4}, "Au 5d": {"electrons_per_atom": 9.6, "centre_eV": -5.36, "lower_mark_eV": -6.3, "upper_mark_eV": -3.8}}, "states_at_the_fermi_level_per_eV_per_atom": 0.43, "mean_states_per_eV_per_atom_in_ranges_from_the_fermi_level": {"−1.5 to 0 eV": 1.06, "−0.3 to 0 eV": 0.52, "0 to 0.3 eV": 0.45, "0 to 1.5 eV": 1.44}, "shares_at_the_fermi_level_percent": {"Ti 3d": 68, "Pt 5d": 5, "Au 5d": 5, "the rest": 22}, "states_at_the_fermi_level_per_eV_per_atom_of_its_element": {"Ti 3d": 0.43, "Pt 5d": 0.26, "Au 5d": 0.081}}, "ground_state": {"method": "r²SCAN", "program": "our DFT code", "energy_above_hull_meV_per_atom": 62, "magnetic_order": "none"}, "notes_on_the_results": {"notes": ["Within 1.5 eV of the Fermi level the density of states, per eV and atom and averaged over about 0.1 eV, is highest (2.40) at −1.05 eV. It stays above half of that from −1.33 to −0.88 eV. Within 1.5 eV of the Fermi level it is lowest (0.42) at +0.10 eV."]}, "run_times": {"this_property": ["Our DFT code, r²SCAN single point with density of states (12 atoms, 432 k-points, 1,323-point k-mesh for the density of states): 19 s on 16 vCPUs (AMD EPYC)."]}}